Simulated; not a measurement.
{"material": "Fm-3m Rb₂TeCl₆(110) on Pnma P₂O₅(100)", "family": "junctions of semiconductors and insulators", "design": {"substrate": "P2O5", "film": "Rb2TeCl6", "fit": 1}, "method": "One abrupt interface between two stoichiometric slabs in vacuum, at 0 K, with the film strained to the substrate. Indices are on the axes of each space group's standard setting. Each crystal was relaxed beforehand in r²SCAN+rVV10 in VASP. The learned potential PET-MAD ranked its faces and endings, and with D3 chose the arrangement, and but for magnetic metals and some other magnets set the film's thinning and inner displacements and each slab's far face, which DFT holds as they are. r²SCAN+rVV10 in our DFT code (PAW, 480 eV, dipole correction) relaxed up to 6 Å on each side of the interface, and the same atoms of each slab alone, for up to three pairs of endings. The values are those of the pair with the highest work of separation less the cost of its two cuts, which is the potential's less what the bare slabs gain in DFT. Band edges are those of the unstrained bulk crystals in HSE06, plus any spin–orbit shift from r²SCAN in VASP, lined up by the atoms' potentials in each slab's middle, and followed to the interface along any field there.", "check_against_measurements": {"summary": "The valence offsets were compared with published measurements on 103 pairs, whatever face was measured, and the conduction offsets on 40, many of them derived from measured gaps. They were 0.91 and 0.93 eV off (root mean square). Half of the valence offsets were within 0.38 eV, but 19 missed by over 1 eV, and the worst by 3.9 eV. Sorted afterwards, those with a face that is said to be made neutral by a partly filled plane, or with a warning of a field, did no better than predicting no change, and those with a gap of over 6 eV were about 1.2 eV off. The work and the dipole are unchecked. About a fifth of the library was added after this comparison: most of its magnets, ordered alloys and semimetals, every crystal of over 24 atoms, and those with Pr, Nd or a noble gas.", "properties": {"valence offset": {"bar": "missed, with a mean error in a change of 0.92 eV, against a bar of 0.35 and 1.76 for predicting no change", "least_change_taken_as_resolved": "0.95 eV"}, "conduction offset": {"bar": "missed, with a mean error in a change of 0.70 eV, against a bar of 0.35 and 1.42 for predicting no change", "least_change_taken_as_resolved": "0.95 eV"}}}, "known_limit": "Our DFT code often warns that a k-mesh, which is shifted off Γ, lacks the crystal's symmetry. For 107 bulk crystals with that warning, the HSE06 gaps were within 0.1 eV of VASP's. Its effect on the slabs is untested.", "warnings": ["Only those faces of P₂O₅ that have small cells were tried, so it may have one of lower energy.", "Nothing tests how far the two crystals would react in time, or whether this interface could be grown. Other faces, endings or oxygen contents can give very different values."], "caution": "Some of these results are doubtful; see the notes after them.", "substrate": {"formula": "P2O5", "space_group": "Pnma", "lattice_lengths_A": [9.046, 4.888, 7.095], "face": "(100)", "cells_in_the_ending": 1, "outer_planes_before_relaxing": "O, P at 1.4 Å, O₃ at 1.7 Å, PO at 2.6 Å", "on_the_relaxed_bare_face": "each element's outermost atom lies at a depth of 0.0 Å for O and 1.3 Å for P", "hse06_gap_eV": 7.61, "r2scan_rvv10_gap_without_spin_orbit_coupling_eV": 6.35, "spin_orbit_coupling_included": false, "bare_ionisation_energy_eV": 10.93, "bare_electron_affinity_eV": 3.33}, "film": {"formula": "Rb2TeCl6", "space_group": "Fm-3m", "lattice_lengths_A": [10.144, 10.144, 10.144], "face": "(110)", "cells_in_the_ending": 1, "outer_planes_before_relaxing": "Cl₂, Rb₂TeCl₂ at 1.8 Å (the cut goes through a plane of Cl₄, and leaves it partly filled, with Cl₂)", "on_the_relaxed_bare_face": "each element's outermost atom lies at a depth of 0.0 Å for Cl, 1.7 Å for Te and 2.0 Å for Rb", "note": "The lattice lengths are the unstrained crystal's, and the bare levels the strained film's.", "hse06_gap_eV": 3.07, "r2scan_rvv10_gap_without_spin_orbit_coupling_eV": 2.66, "spin_orbit_coupling_included": true, "bare_ionisation_energy_eV": 6.95, "bare_electron_affinity_eV": 3.87}, "fit": "1 cell of Rb₂TeCl₆(110) on 2 of P₂O₅(100), with [1-10] along [001], in 69.4 Å² and 166 atoms; the film is strained by −1.1% and −3.6% in the plane and +2.4% along its normal", "values": {"valence_offset_eV": 3.86, "conduction_offset_eV": -0.68, "work_of_separation_J_per_m2": 0.21, "shortest_distance_across_A": 2.95, "interface_dipole_eV": -0.13, "alignment": "straddling (type I), with the lower conduction edge in Rb₂TeCl₆ and the higher valence edge in Rb₂TeCl₆"}, "standard_errors": {}, "definitions": {"valence_offset_eV": "The film's valence edge less the substrate's.", "conduction_offset_eV": "The film's conduction edge less the substrate's.", "work_of_separation_J_per_m2": "The energy to part the interface into two relaxed slabs, with the film still strained.", "shortest_distance_across_A": "The shortest distance between an atom of the substrate and one of the film.", "interface_dipole_eV": "How far joining raises the film's levels against the substrate's, from where a common vacuum level puts them."}, "search": ["the learned potential PET-MAD, with D3's dispersion, relaxed 32 placings, and has a work of separation of 0.28 J/m² for this one", "P₂O₅ ends, before relaxing and in one cell of its face, in O, P at 1.4 Å, O₃ at 1.7 Å, PO at 2.6 Å", "Rb₂TeCl₆ ends, before relaxing and in one cell of its face, in Cl₂, Rb₂TeCl₂ at 1.8 Å (the cut goes through a plane of Cl₄, and leaves it partly filled, with Cl₂)"], "other_endings": [], "bonding": "shortest distance across 2.95 Å (Rb–O, the film's atom first); contacts within 1.17 times their covalent radii and 0.7 Å of both atoms' shortest: Rb–O 2.9 per nm² at 2.95 Å", "structure": {"cell_A": [[0.0, 7.095, 0.0], [-9.775, 0.0, 0.0], [0.0, 0.0, 56.0]], "symbols": "O P O O O O P P O O O O P O O P O O O O P P O O O O P O O P O O O O P P O O O O P O O P O O O O P P O O O O P O O P O O O O P P O O O O P O O P O O O O P P O O O O P O O P O O O O P P O O O O P O O P O O O O P P O O O O P O Cl Cl Rb Rb Te Cl Cl Cl Cl Cl Cl Rb Rb Te Cl Cl Cl Cl Cl Cl Rb Rb Te Cl Cl Cl Cl Cl Cl Rb Rb Te Cl Cl Cl Cl Cl Cl Rb Rb Te Cl Cl Cl Cl Cl Cl Rb Rb Te Cl Cl Cl Cl", "substrate_atoms": 112, "positions_from_the_learned_potential_A": [[-1.24, 6.56, 6.92], [-1.22, 5.93, 8.21], [-9.77, 4.97, 8.49], [-2.44, 4.96, 8.51], [-1.22, 2.23, 8.62], [-1.22, 6.87, 9.5], [-3.66, 4.91, 9.5], [-1.22, 1.34, 9.76], [-3.67, 3.37, 9.85], [-3.67, 5.88, 10.58], [-4.88, 1.43, 10.75], [-2.45, 1.43, 10.74], [-3.67, 2.37, 11.06], [-1.22, 4.16, 11.41], [-3.67, 2.89, 12.42], [-1.22, 4.65, 12.78], [-0.01, 5.58, 13.13], [-2.44, 5.58, 13.13], [-1.22, 1.13, 13.21], [-1.22, 3.62, 13.96], [-3.67, 5.63, 14.11], [-1.22, 2.08, 14.29], [-3.67, 0.07, 14.44], [-3.67, 4.67, 15.19], [-4.88, 2.03, 15.27], [-2.45, 2.03, 15.27], [-3.67, 1.11, 15.62], [-1.22, 6.48, 15.94], [-3.67, 0.62, 16.98], [-1.22, 5.99, 17.31], [-0.01, 5.06, 17.65], [-2.44, 5.06, 17.65], [-1.22, 2.42, 17.74], [-1.22, 7.03, 18.48], [-3.67, 5.02, 18.63], [-1.22, 1.47, 18.82], [-3.67, 3.48, 18.97], [-3.67, 5.97, 19.71], [-4.88, 1.51, 19.8], [-2.45, 1.51, 19.8], [-3.67, 2.44, 20.14], [-1.22, 4.23, 20.45], [-3.66, 2.94, 21.51], [-1.22, 4.74, 21.81], [-0.0, 5.67, 22.16], [-2.43, 5.67, 22.16], [-1.22, 1.19, 22.32], [-1.22, 3.72, 23.01], [-3.64, 5.73, 23.17], [-1.22, 2.19, 23.36], [-3.66, 0.19, 23.45], [-3.61, 4.84, 24.31], [-4.88, 2.08, 24.46], [-2.43, 2.15, 24.37], [-3.62, 1.16, 24.69], [-3.52, 0.57, 26.01], [-6.12, 6.56, 6.92], [-6.11, 5.93, 8.21], [-4.88, 4.97, 8.49], [-7.32, 4.96, 8.51], [-6.11, 2.23, 8.62], [-6.11, 6.87, 9.5], [-8.55, 4.91, 9.5], [-6.11, 1.34, 9.76], [-8.56, 3.37, 9.85], [-8.56, 5.88, 10.58], [-9.77, 1.43, 10.75], [-7.34, 1.43, 10.74], [-8.55, 2.37, 11.06], [-6.11, 4.16, 11.41], [-8.55, 2.89, 12.42], [-6.11, 4.65, 12.78], [-4.89, 5.58, 13.13], [-7.32, 5.58, 13.13], [-6.11, 1.13, 13.21], [-6.11, 3.62, 13.96], [-8.55, 5.63, 14.11], [-6.11, 2.08, 14.29], [-8.55, 0.07, 14.44], [-8.55, 4.67, 15.19], [-9.77, 2.03, 15.27], [-7.34, 2.03, 15.27], [-8.55, 1.11, 15.62], [-6.11, 6.48, 15.94], [-8.55, 0.62, 16.98], [-6.11, 5.99, 17.31], [-4.89, 5.06, 17.65], [-7.32, 5.06, 17.65], [-6.11, 2.42, 17.74], [-6.11, 7.03, 18.48], [-8.55, 5.02, 18.63], [-6.11, 1.47, 18.82], [-8.55, 3.48, 18.97], [-8.55, 5.97, 19.71], [-9.77, 1.51, 19.8], [-7.34, 1.51, 19.8], [-8.55, 2.44, 20.14], [-6.11, 4.16, 20.54], [-8.56, 2.93, 21.51], [-6.11, 4.69, 21.89], [-4.89, 5.64, 22.21], [-7.31, 5.64, 22.22], [-6.11, 1.19, 22.38], [-6.11, 3.69, 23.11], [-8.57, 5.73, 23.17], [-6.1, 2.15, 23.45], [-8.56, 0.19, 23.46], [-8.6, 4.84, 24.31], [-9.77, 2.16, 24.36], [-7.32, 2.08, 24.47], [-8.59, 1.17, 24.7], [-8.7, 0.58, 26.01], [-1.2, 5.7, 49.08], [-1.21, 2.34, 49.08], [-8.67, 4.02, 47.06], [-3.51, 4.03, 47.05], [-1.21, 0.47, 47.42], [-3.76, 0.47, 47.35], [-8.43, 0.48, 47.36], [-6.08, 2.25, 45.44], [-6.1, 5.79, 45.44], [-1.21, 2.21, 45.48], [-1.2, 5.83, 45.47], [-3.6, 0.48, 43.63], [-8.59, 0.48, 43.63], [-6.09, 4.02, 43.58], [-8.62, 4.0, 43.57], [-3.56, 4.04, 43.57], [-1.19, 5.78, 41.73], [-1.22, 2.26, 41.72], [-6.11, 5.81, 41.78], [-6.08, 2.23, 41.78], [-8.52, 4.02, 39.92], [-3.67, 4.03, 39.92], [-1.21, 0.47, 39.92], [-3.73, 0.49, 39.91], [-8.46, 0.47, 39.92], [-6.08, 2.23, 38.05], [-6.11, 5.81, 38.05], [-1.22, 2.26, 38.11], [-1.19, 5.78, 38.11], [-3.63, 0.47, 36.24], [-8.55, 0.48, 36.24], [-6.09, 4.02, 36.24], [-8.62, 4.03, 36.24], [-3.57, 4.02, 36.25], [-1.19, 5.78, 34.38], [-1.22, 2.26, 34.38], [-6.11, 5.81, 34.44], [-6.08, 2.23, 34.43], [-8.48, 4.04, 32.44], [-3.7, 4.04, 32.43], [-1.21, 0.48, 32.56], [-3.73, 0.46, 32.59], [-8.46, 0.49, 32.6], [-6.09, 2.33, 30.8], [-6.1, 5.88, 30.67], [-1.22, 2.23, 30.73], [-1.2, 5.81, 30.73], [-3.72, 0.41, 28.88], [-8.47, 0.42, 28.88], [-6.1, 4.03, 28.82], [-8.65, 4.0, 28.89], [-3.55, 4.01, 28.89], [-6.11, 5.7, 27.01], [-6.1, 2.06, 27.34]], "relaxed_positions_A": [[-1.24, 6.56, 6.92], [-1.22, 5.93, 8.21], [-9.77, 4.97, 8.49], [-2.44, 4.96, 8.51], [-1.22, 2.23, 8.62], [-1.22, 6.87, 9.5], [-3.66, 4.91, 9.5], [-1.22, 1.34, 9.76], [-3.67, 3.37, 9.85], [-3.67, 5.88, 10.58], [-4.88, 1.43, 10.75], [-2.45, 1.43, 10.74], [-3.67, 2.37, 11.06], [-1.22, 4.16, 11.41], [-3.67, 2.89, 12.42], [-1.22, 4.65, 12.78], [-0.01, 5.58, 13.13], [-2.44, 5.58, 13.13], [-1.22, 1.13, 13.21], [-1.22, 3.62, 13.96], [-3.67, 5.63, 14.11], [-1.22, 2.08, 14.29], [-3.67, 0.07, 14.44], [-3.67, 4.67, 15.19], [-4.88, 2.03, 15.27], [-2.45, 2.03, 15.27], [-3.67, 1.11, 15.62], [-1.22, 6.48, 15.94], [-3.67, 0.62, 16.98], [-1.22, 5.99, 17.31], [-0.01, 5.06, 17.65], [-2.44, 5.06, 17.65], [-1.22, 2.42, 17.74], [-1.22, 7.03, 18.48], [-3.67, 5.02, 18.63], [-1.22, 1.47, 18.82], [-3.67, 3.48, 18.97], [-3.67, 5.97, 19.71], [-4.88, 1.51, 19.8], [-2.45, 1.51, 19.8], [-3.67, 2.45, 20.15], [-1.22, 4.24, 20.45], [-3.66, 2.94, 21.52], [-1.22, 4.74, 21.81], [-0.0, 5.67, 22.16], [-2.44, 5.67, 22.16], [-1.22, 1.19, 22.31], [-1.22, 3.71, 22.99], [-3.64, 5.71, 23.19], [-1.22, 2.18, 23.36], [-3.65, 0.17, 23.47], [-3.58, 4.8, 24.3], [-4.88, 2.06, 24.47], [-2.45, 2.15, 24.34], [-3.61, 1.15, 24.72], [-3.46, 0.56, 26.02], [-6.12, 6.56, 6.92], [-6.11, 5.93, 8.21], [-4.88, 4.97, 8.49], [-7.32, 4.96, 8.51], [-6.11, 2.23, 8.62], [-6.11, 6.87, 9.5], [-8.55, 4.91, 9.5], [-6.11, 1.34, 9.76], [-8.56, 3.37, 9.85], [-8.56, 5.88, 10.58], [-9.77, 1.43, 10.75], [-7.34, 1.43, 10.74], [-8.55, 2.37, 11.06], [-6.11, 4.16, 11.41], [-8.55, 2.89, 12.42], [-6.11, 4.65, 12.78], [-4.89, 5.58, 13.13], [-7.32, 5.58, 13.13], [-6.11, 1.13, 13.21], [-6.11, 3.62, 13.96], [-8.55, 5.63, 14.11], [-6.11, 2.08, 14.29], [-8.55, 0.07, 14.44], [-8.55, 4.67, 15.19], [-9.77, 2.03, 15.27], [-7.34, 2.03, 15.27], [-8.55, 1.11, 15.62], [-6.11, 6.48, 15.94], [-8.55, 0.62, 16.98], [-6.11, 5.99, 17.31], [-4.89, 5.06, 17.65], [-7.32, 5.06, 17.65], [-6.11, 2.42, 17.74], [-6.11, 7.03, 18.48], [-8.55, 5.02, 18.63], [-6.11, 1.47, 18.82], [-8.55, 3.48, 18.97], [-8.55, 5.97, 19.71], [-9.77, 1.51, 19.8], [-7.34, 1.51, 19.8], [-8.55, 2.45, 20.15], [-6.11, 4.15, 20.56], [-8.56, 2.94, 21.52], [-6.11, 4.67, 21.92], [-4.9, 5.62, 22.24], [-7.32, 5.62, 22.24], [-6.11, 1.18, 22.38], [-6.11, 3.67, 23.14], [-8.58, 5.71, 23.19], [-6.11, 2.13, 23.48], [-8.56, 0.17, 23.47], [-8.63, 4.8, 24.31], [-9.77, 2.15, 24.34], [-7.33, 2.05, 24.47], [-8.6, 1.15, 24.72], [-8.75, 0.56, 26.03], [-1.21, 5.7, 49.0], [-1.21, 2.34, 49.0], [-8.67, 4.02, 46.98], [-3.52, 4.02, 46.97], [-1.21, 0.47, 47.34], [-3.76, 0.47, 47.27], [-8.44, 0.48, 47.28], [-6.09, 2.25, 45.36], [-6.1, 5.79, 45.36], [-1.21, 2.21, 45.4], [-1.2, 5.83, 45.39], [-3.6, 0.48, 43.55], [-8.59, 0.47, 43.55], [-6.09, 4.02, 43.5], [-8.63, 4.0, 43.49], [-3.56, 4.04, 43.49], [-1.2, 5.78, 41.65], [-1.23, 2.26, 41.64], [-6.11, 5.81, 41.7], [-6.08, 2.23, 41.7], [-8.52, 4.02, 39.84], [-3.67, 4.03, 39.84], [-1.21, 0.47, 39.84], [-3.74, 0.49, 39.83], [-8.46, 0.47, 39.84], [-6.08, 2.23, 37.97], [-6.11, 5.81, 37.97], [-1.22, 2.26, 38.03], [-1.19, 5.78, 38.03], [-3.63, 0.47, 36.17], [-8.56, 0.48, 36.16], [-6.1, 4.02, 36.16], [-8.62, 4.03, 36.16], [-3.57, 4.01, 36.17], [-1.2, 5.78, 34.3], [-1.23, 2.26, 34.3], [-6.11, 5.81, 34.36], [-6.08, 2.23, 34.35], [-8.49, 4.04, 32.46], [-3.7, 4.04, 32.47], [-1.21, 0.47, 32.5], [-3.74, 0.46, 32.51], [-8.46, 0.49, 32.51], [-6.09, 2.36, 30.7], [-6.1, 5.86, 30.54], [-1.22, 2.25, 30.67], [-1.2, 5.77, 30.68], [-3.71, 0.42, 28.96], [-8.49, 0.42, 28.97], [-6.1, 4.01, 28.72], [-8.64, 3.98, 28.74], [-3.55, 3.99, 28.73], [-6.11, 5.68, 26.82], [-6.1, 1.96, 27.29]], "largest_force_eV_per_A": 0.052}, "notes_on_the_results": {"warnings": ["Rb₂TeCl₆'s bare levels, and so the dipole, are those of its partly filled plane, and may be far from a real surface's. So may the line-up, where the crystals hardly bond."]}, "run_times": ["structure search with the learned potential PET-MAD and D3 (166 atoms): 630 s on 16 vCPUs (AMD EPYC).", "r²SCAN+rVV10 potentials and edges of a bulk crystal in our DFT code, 2 runs (9 to 28 atoms): 5 to 7 s each on 16 vCPUs (AMD EPYC).", "HSE06 band edges of a bulk crystal in our DFT code (28 atoms): 6 s on 60 vCPUs (AMD EPYC).", "HSE06 band edges of a bulk crystal in our DFT code (9 atoms): 7 s on 16 vCPUs (AMD EPYC).", "r²SCAN+rVV10 relaxation of a slab in our DFT code, 3 runs (54 to 166 atoms): 33 to 510 s each on 16 vCPUs (Intel Xeon).", "r²SCAN+rVV10 single point of a slab in our DFT code, 3 runs (54 to 166 atoms): 35 to 225 s each on 16 vCPUs (Intel Xeon)."]}